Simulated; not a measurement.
{"material": "P6₃/m Si₃N₄(10-10) on Cmc2₁ BaZnF₄(110)", "family": "junctions of semiconductors and insulators", "design": {"substrate": "BaZnF4", "film": "Si3N4", "fit": 1}, "method": "One abrupt interface between two stoichiometric slabs in vacuum, at 0 K, with the film strained to the substrate. Indices are on the axes of each space group's standard setting. Each crystal was relaxed beforehand in r²SCAN+rVV10 in VASP. The learned potential PET-MAD ranked its faces and endings, and with D3 chose the arrangement, and but for magnetic metals and some other magnets set the film's thinning and inner displacements and each slab's far face, which DFT holds as they are. r²SCAN+rVV10 in our DFT code (PAW, 480 eV, dipole correction) relaxed up to 6 Å on each side of the interface, and the same atoms of each slab alone, for up to three pairs of endings. The values are those of the pair with the highest work of separation less the cost of its two cuts, which is the potential's less what the bare slabs gain in DFT. Band edges are those of the unstrained bulk crystals in HSE06, plus any spin–orbit shift from r²SCAN in VASP, lined up by the atoms' potentials in each slab's middle, and followed to the interface along any field there.", "check_against_measurements": {"summary": "The valence offsets were compared with published measurements on 103 pairs, whatever face was measured, and the conduction offsets on 40, many of them derived from measured gaps. They were 0.91 and 0.93 eV off (root mean square). Half of the valence offsets were within 0.38 eV, but 19 missed by over 1 eV, and the worst by 3.9 eV. Sorted afterwards, those with a face that is said to be made neutral by a partly filled plane, or with a warning of a field, did no better than predicting no change, and those with a gap of over 6 eV were about 1.2 eV off. The work and the dipole are unchecked. About a fifth of the library was added after this comparison: most of its magnets, ordered alloys and semimetals, every crystal of over 24 atoms, and those with Pr, Nd or a noble gas.", "properties": {"valence offset": {"bar": "missed, with a mean error in a change of 0.92 eV, against a bar of 0.35 and 1.76 for predicting no change", "least_change_taken_as_resolved": "0.95 eV"}, "conduction offset": {"bar": "missed, with a mean error in a change of 0.70 eV, against a bar of 0.35 and 1.42 for predicting no change", "least_change_taken_as_resolved": "0.95 eV"}}}, "known_limit": "Our DFT code often warns that a k-mesh, which is shifted off Γ, lacks the crystal's symmetry. For 107 bulk crystals with that warning, the HSE06 gaps were within 0.1 eV of VASP's. Its effect on the slabs is untested.", "warnings": ["Nothing tests how far the two crystals would react in time, or whether this interface could be grown. Other faces, endings or oxygen contents can give very different values."], "caution": "Some of these results are doubtful; see the notes after them.", "substrate": {"formula": "BaZnF4", "space_group": "Cmc2_1", "lattice_lengths_A": [4.213, 14.326, 5.765], "face": "(110)", "cells_in_the_ending": 1, "outer_planes_before_relaxing": "F, Zn at 0.5 Å, F₂ at 0.9 Å, BaF at 1.7 Å (the cut goes through a plane of ZnF₂, and leaves it partly filled, with F)", "on_the_relaxed_bare_face": "each element's outermost atom lies at a depth of 0.0 Å for F, 0.7 Å for Zn and 1.6 Å for Ba", "hse06_gap_eV": 7.17, "r2scan_rvv10_gap_without_spin_orbit_coupling_eV": 5.39, "spin_orbit_coupling_included": true, "bare_ionisation_energy_eV": 8.85, "bare_electron_affinity_eV": 1.69}, "film": {"formula": "Si3N4", "space_group": "P6_3/m", "lattice_lengths_A": [7.597, 7.597, 2.903], "face": "(10-10)", "cells_in_the_ending": 1, "outer_planes_before_relaxing": "Si, N₃ at 0.6 Å, Si at 1.1 Å, Si at 1.5 Å", "on_the_relaxed_bare_face": "each element's outermost atom lies at a depth of 0.0 Å for N and 0.1 Å for Si", "note": "The lattice lengths are the unstrained crystal's, and the bare levels the strained film's.", "hse06_gap_eV": 5.79, "r2scan_rvv10_gap_without_spin_orbit_coupling_eV": 4.97, "spin_orbit_coupling_included": false, "bare_ionisation_energy_eV": 7.55, "bare_electron_affinity_eV": 1.76}, "fit": "2 cells of Si₃N₄(10-10) on 1 of BaZnF₄(110), with [0001] along [001], in 43.0 Å² and 144 atoms; the film is strained by −0.7% and −1.7% in the plane and +1.0% along its normal", "values": {"valence_offset_eV": 1.75, "conduction_offset_eV": 0.38, "work_of_separation_J_per_m2": 1.78, "shortest_distance_across_A": 1.59, "interface_dipole_eV": 0.45, "alignment": "staggered (type II), with the lower conduction edge in BaZnF₄ and the higher valence edge in Si₃N₄"}, "standard_errors": {}, "definitions": {"valence_offset_eV": "The film's valence edge less the substrate's.", "conduction_offset_eV": "The film's conduction edge less the substrate's.", "work_of_separation_J_per_m2": "The energy to part the interface into two relaxed slabs, with the film still strained.", "shortest_distance_across_A": "The shortest distance between an atom of the substrate and one of the film.", "interface_dipole_eV": "How far joining raises the film's levels against the substrate's, from where a common vacuum level puts them."}, "search": ["the learned potential PET-MAD, with D3's dispersion, relaxed 32 placings of 2 pairs of endings, and has a work of separation of 1.79 J/m² for this one", "BaZnF₄ ends, before relaxing and in one cell of its face, in F, Zn at 0.5 Å, F₂ at 0.9 Å, BaF at 1.7 Å (the cut goes through a plane of ZnF₂, and leaves it partly filled, with F)", "Si₃N₄ ends, before relaxing and in one cell of its face, in Si, N₃ at 0.6 Å, Si at 1.1 Å, Si at 1.5 Å"], "other_endings": ["in the same DFT with BaZnF₄ ending in BaF, F₂ at 1.0 Å, ZnF at 1.5 Å, ZnF at 1.9 Å, which ranks 0.26 J/m² behind: valence offset +2.40 eV, conduction offset +1.03 eV, dipole +2.35 eV and work of separation 1.59 J/m², with a bare ionisation energy of 7.61 eV for BaZnF₄ and Si–F nearest across (its joined cell's furthest atom, of F, moved 1.71 Å; less sure, for states deep in a bare slab's gap and a rearranged joined cell)"], "bonding": "shortest distance across 1.59 Å (Si–F, the film's atom first); contacts within 1.17 times their covalent radii and 0.7 Å of both atoms' shortest: Si–F 2.3 per nm² at 1.59 Å, N–Zn 4.6 per nm² at 2.08 Å, Si–Ba 2.3 per nm² at 3.62 Å", "structure": {"cell_A": [[5.765, 0.0, 0.0], [0.0, 7.467, 0.0], [0.0, 0.0, 53.76]], "symbols": "F Zn F F Ba F F Ba F F Zn F F Zn F F Ba F F Ba F F Zn F F Zn F F Ba F F Ba F F Zn F F Zn F F Ba F F Ba F F Zn F F Zn F F Ba F F Ba F F Zn F Si N N N Si Si N N Si Si N N N Si Si N N N Si Si N N Si Si N N N Si Si N N N Si Si N N Si Si N N N Si Si N N N Si Si N N Si Si N N N Si Si N N N Si Si N N Si Si N N N Si Si N N N Si Si N N Si Si N N N Si", "substrate_atoms": 60, "positions_from_the_learned_potential_A": [[2.77, 2.72, 6.97], [2.82, 1.02, 7.69], [4.24, 7.26, 7.8], [1.52, 7.12, 7.85], [2.99, 4.8, 8.55], [5.36, 3.62, 9.06], [2.65, 1.68, 9.58], [5.76, 0.74, 9.77], [4.38, 6.07, 10.41], [1.37, 5.63, 10.43], [5.55, 4.51, 10.85], [3.63, 3.75, 11.17], [0.82, 2.93, 11.43], [2.68, 2.1, 11.65], [4.24, 0.97, 11.92], [1.48, 0.55, 12.02], [2.86, 5.9, 12.66], [5.52, 4.96, 12.96], [2.64, 2.84, 13.59], [5.75, 1.91, 13.86], [4.36, 7.25, 14.49], [1.35, 6.86, 14.6], [5.56, 5.72, 14.93], [3.7, 4.88, 15.18], [0.81, 4.11, 15.41], [2.67, 3.27, 15.66], [4.24, 2.13, 15.99], [1.48, 1.74, 16.11], [2.87, 7.08, 16.73], [5.52, 6.15, 17.0], [2.64, 4.03, 17.63], [5.75, 3.1, 17.9], [4.36, 0.97, 18.53], [1.35, 0.58, 18.64], [5.56, 6.91, 18.98], [3.7, 6.07, 19.23], [0.81, 5.3, 19.45], [2.67, 4.45, 19.7], [4.24, 3.32, 20.03], [1.48, 2.93, 20.15], [2.87, 0.8, 20.77], [5.52, 7.34, 21.05], [2.64, 5.21, 21.67], [5.75, 4.25, 21.99], [4.43, 2.13, 22.73], [1.4, 1.63, 22.85], [5.58, 0.55, 22.93], [3.76, 7.23, 23.18], [0.66, 6.37, 23.44], [2.66, 5.71, 23.77], [4.23, 4.56, 24.19], [1.56, 4.1, 24.19], [2.99, 1.94, 25.09], [5.3, 0.47, 25.97], [2.31, 6.82, 25.38], [0.11, 5.3, 26.01], [4.53, 3.12, 26.86], [1.28, 2.87, 26.74], [5.71, 1.6, 27.51], [2.83, 4.97, 27.03], [4.29, 4.42, 46.65], [5.72, 0.92, 46.79], [5.73, 3.63, 46.79], [4.29, 6.02, 46.44], [5.73, 6.95, 46.05], [5.73, 2.15, 45.74], [4.29, 2.48, 44.78], [5.73, 7.02, 44.3], [4.29, 7.1, 43.36], [4.29, 2.6, 43.04], [5.73, 3.42, 42.58], [4.29, 5.76, 42.29], [4.29, 1.02, 42.35], [5.73, 4.96, 41.81], [4.29, 0.79, 40.63], [5.73, 4.75, 40.09], [5.73, 0.0, 40.12], [4.29, 2.35, 39.89], [5.73, 3.17, 39.42], [5.73, 6.12, 39.05], [4.29, 6.16, 38.09], [5.73, 3.33, 37.7], [4.29, 3.37, 36.74], [4.29, 6.32, 36.37], [5.73, 7.14, 35.89], [4.29, 2.02, 35.68], [4.29, 4.74, 35.7], [5.73, 1.23, 35.16], [4.29, 4.53, 33.99], [5.73, 0.97, 33.42], [5.73, 3.73, 33.52], [4.28, 6.05, 33.16], [5.73, 6.86, 32.72], [5.73, 2.39, 32.45], [4.28, 2.45, 31.54], [5.73, 6.89, 30.9], [4.22, 7.45, 29.97], [4.27, 2.78, 29.83], [5.73, 3.74, 29.64], [4.28, 6.0, 28.99], [4.34, 1.32, 29.03], [5.73, 5.4, 29.63], [1.41, 4.42, 46.65], [2.84, 0.92, 46.79], [2.85, 3.63, 46.79], [1.4, 6.02, 46.44], [2.85, 6.95, 46.05], [2.85, 2.15, 45.74], [1.4, 2.48, 44.78], [2.85, 7.02, 44.3], [1.41, 7.1, 43.36], [1.4, 2.6, 43.04], [2.85, 3.42, 42.58], [1.41, 5.76, 42.29], [1.41, 1.02, 42.35], [2.85, 4.96, 41.81], [1.41, 0.79, 40.63], [2.85, 4.75, 40.09], [2.85, 0.0, 40.12], [1.41, 2.35, 39.89], [2.85, 3.17, 39.42], [2.85, 6.12, 39.05], [1.41, 6.16, 38.09], [2.85, 3.33, 37.7], [1.41, 3.37, 36.74], [1.41, 6.32, 36.37], [2.85, 7.14, 35.89], [1.41, 2.02, 35.68], [1.41, 4.74, 35.7], [2.85, 1.23, 35.16], [1.41, 4.53, 33.99], [2.85, 0.99, 33.47], [2.85, 3.72, 33.53], [1.41, 6.05, 33.16], [2.85, 6.92, 32.72], [2.85, 2.38, 32.47], [1.42, 2.45, 31.55], [2.84, 7.27, 31.02], [1.47, 7.45, 29.97], [1.42, 2.78, 29.83], [2.84, 3.69, 29.49], [1.42, 6.0, 28.99], [1.32, 1.32, 29.04], [2.85, 5.13, 28.61]], "relaxed_positions_A": [[2.77, 2.72, 6.97], [2.82, 1.02, 7.69], [4.24, 7.26, 7.8], [1.52, 7.12, 7.85], [2.99, 4.8, 8.55], [5.36, 3.62, 9.06], [2.65, 1.68, 9.58], [5.76, 0.74, 9.77], [4.38, 6.07, 10.41], [1.37, 5.63, 10.43], [5.55, 4.51, 10.85], [3.63, 3.75, 11.17], [0.82, 2.93, 11.43], [2.68, 2.1, 11.65], [4.24, 0.97, 11.92], [1.48, 0.55, 12.02], [2.86, 5.9, 12.66], [5.52, 4.96, 12.96], [2.64, 2.84, 13.59], [5.75, 1.91, 13.86], [4.36, 7.25, 14.49], [1.35, 6.86, 14.6], [5.56, 5.72, 14.93], [3.7, 4.88, 15.18], [0.81, 4.11, 15.41], [2.67, 3.27, 15.66], [4.24, 2.13, 15.99], [1.48, 1.74, 16.11], [2.87, 7.08, 16.73], [5.52, 6.15, 17.0], [2.64, 4.03, 17.63], [5.75, 3.1, 17.9], [4.36, 0.97, 18.53], [1.35, 0.58, 18.64], [5.56, 6.91, 18.98], [3.7, 6.07, 19.23], [0.81, 5.3, 19.45], [2.67, 4.45, 19.7], [4.24, 3.32, 20.03], [1.48, 2.93, 20.15], [2.87, 0.8, 20.77], [5.52, 7.34, 21.05], [2.64, 5.21, 21.67], [5.75, 4.25, 21.99], [4.44, 2.14, 22.72], [1.4, 1.64, 22.84], [5.58, 0.55, 22.93], [3.76, 7.23, 23.17], [0.66, 6.37, 23.44], [2.66, 5.71, 23.77], [4.23, 4.56, 24.18], [1.56, 4.1, 24.18], [2.98, 1.94, 25.08], [5.31, 0.5, 25.94], [2.31, 6.83, 25.38], [0.11, 5.31, 25.99], [4.52, 3.12, 26.85], [1.27, 2.89, 26.72], [5.71, 1.61, 27.5], [2.83, 4.98, 27.01], [4.29, 4.41, 46.65], [5.72, 0.92, 46.8], [5.73, 3.63, 46.79], [4.29, 6.02, 46.44], [5.73, 6.95, 46.05], [5.73, 2.15, 45.75], [4.29, 2.47, 44.79], [5.73, 7.02, 44.31], [4.29, 7.1, 43.36], [4.29, 2.6, 43.04], [5.73, 3.42, 42.58], [4.29, 5.75, 42.3], [4.29, 1.02, 42.36], [5.73, 4.96, 41.81], [4.29, 0.79, 40.63], [5.73, 4.75, 40.1], [5.73, -0.0, 40.12], [4.29, 2.35, 39.9], [5.73, 3.17, 39.43], [5.73, 6.11, 39.05], [4.29, 6.16, 38.1], [5.73, 3.33, 37.7], [4.29, 3.37, 36.74], [4.29, 6.32, 36.37], [5.73, 7.13, 35.9], [4.29, 2.02, 35.68], [4.29, 4.74, 35.7], [5.73, 1.23, 35.17], [4.29, 4.53, 33.99], [5.73, 0.97, 33.43], [5.73, 3.72, 33.53], [4.28, 6.05, 33.16], [5.73, 6.86, 32.71], [5.73, 2.39, 32.45], [4.28, 2.45, 31.54], [5.73, 6.89, 30.89], [4.22, 7.44, 29.96], [4.27, 2.77, 29.82], [5.73, 3.73, 29.63], [4.27, 6.0, 28.98], [4.34, 1.31, 29.03], [5.73, 5.4, 29.6], [1.41, 4.41, 46.65], [2.84, 0.92, 46.8], [2.85, 3.63, 46.79], [1.4, 6.02, 46.44], [2.85, 6.95, 46.05], [2.85, 2.15, 45.75], [1.4, 2.47, 44.79], [2.85, 7.02, 44.31], [1.4, 7.1, 43.36], [1.4, 2.6, 43.04], [2.84, 3.42, 42.58], [1.41, 5.75, 42.3], [1.41, 1.02, 42.36], [2.85, 4.96, 41.81], [1.41, 0.79, 40.63], [2.85, 4.75, 40.1], [2.85, -0.0, 40.12], [1.4, 2.35, 39.9], [2.85, 3.17, 39.43], [2.85, 6.11, 39.05], [1.41, 6.16, 38.1], [2.85, 3.33, 37.7], [1.4, 3.37, 36.74], [1.41, 6.32, 36.37], [2.85, 7.13, 35.9], [1.41, 2.02, 35.68], [1.41, 4.74, 35.7], [2.85, 1.23, 35.17], [1.41, 4.53, 33.99], [2.85, 0.99, 33.48], [2.85, 3.72, 33.54], [1.41, 6.05, 33.16], [2.85, 6.92, 32.72], [2.85, 2.38, 32.47], [1.42, 2.45, 31.54], [2.85, 7.26, 31.01], [1.47, 7.44, 29.96], [1.42, 2.77, 29.82], [2.84, 3.68, 29.47], [1.42, 5.99, 28.98], [1.32, 1.31, 29.03], [2.85, 5.12, 28.59]], "largest_force_eV_per_A": 0.034}, "notes_on_the_results": {"warnings": ["BaZnF₄'s bare levels, and so the dipole, are those of its partly filled plane, and may be far from a real surface's. So may the line-up, where the crystals hardly bond.", "Alone, the slab of Si₃N₄ has states deep in its gap, as a face that isn't fully reconstructed does. Its bare levels, the dipole and the work may therefore be far from a real surface's, and so may the line-up where the crystals hardly bond.", "The joined cell has rearranged, moving an atom of F in BaZnF₄ by 3.4 Å, and another search could end elsewhere.", "The crystals have begun to react or mix, and the values include that. These atoms have lost at least half of their shortest bonds to their own crystal, and are bonded to the other: 1 F of BaZnF₄ (from Zn to Si)."]}, "run_times": ["structure search with the learned potential PET-MAD and D3 (144 atoms): 384 s on 16 vCPUs (AMD EPYC).", "r²SCAN+rVV10 potentials and edges of a bulk crystal in our DFT code, 2 runs (12 to 14 atoms): 6 to 7 s each on 16 vCPUs (AMD EPYC).", "HSE06 band edges of a bulk crystal in our DFT code, 2 runs (12 to 14 atoms): 12 to 31 s each on 16 vCPUs (AMD EPYC, Intel Xeon).", "r²SCAN+rVV10 relaxation of a slab in our DFT code, 5 runs (60 to 144 atoms): 89 to 477 s each on 16 vCPUs (AMD EPYC, Intel Xeon).", "r²SCAN+rVV10 single point of a slab in our DFT code, 5 runs (60 to 144 atoms): 52 to 277 s each on 16 vCPUs (Intel Xeon)."]}